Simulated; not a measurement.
{"formula": "Nb12Sn3Te", "space_group": "Pmmm", "property": "plasma frequency and Fermi velocity", "method": {"name": "r²SCAN", "program": "The DFT code and BoltzTraP2 26.3.1", "known_error": "In our tests on 28 metals, its plasma frequencies missed the measured ones by 13% in the median and were mostly too high, most of all in the magnets Fe and FeSn, at 1.7 and 2.6 times the measured."}, "notes": ["BoltzTraP2 interpolated the bands from 2177 irreducible k-points. The sums over the Fermi surface are at 300 K, without spin–orbit coupling. The plasma frequency is Drude's, unscreened. All electrons are taken to have one mean free path λ, which isn't calculated. Correlations that make electrons heavier are left out."], "structure": {"cell": {"a": 5.304, "b": 5.299, "c": 10.563}, "sites": [["Nb", "2i", 0.2553, 0, 0], ["Nb", "2j", 0.2515, 0, 0.5], ["Nb", "2r", 0, 0.5, 0.1231], ["Nb", "2r", 0, 0.5, 0.3764], ["Nb", "4v", 0.5, 0.2507, 0.2511], ["Sn", "1f", 0.5, 0.5, 0], ["Sn", "2q", 0, 0, 0.2495], ["Te", "1h", 0.5, 0.5, 0.5]], "relaxed_in": "r²SCAN", "starting_structure": "a guess, made by putting other elements into another crystal's structure, and relaxing or resizing it with learned potentials"}, "values": {"plasma_frequency_eV": 2.63, "rms_fermi_velocity_1e5_m_per_s": 2.17, "resistivity_times_mean_free_path_1e-16_ohm_m2": 18.1, "lowest_plasma_frequency_eV": 2.54, "highest_plasma_frequency_eV": 2.69, "resistivity_times_mean_free_path_along_best_axis_1e-16_ohm_m2": 17.4, "resistivity_times_mean_free_path_along_worst_axis_1e-16_ohm_m2": 18.6}, "ground_state": {"method": "r²SCAN", "program": "dft", "energy_above_hull_meV_per_atom": 1, "magnetic_order": "none"}, "notes_on_the_results": {"notes": ["The plasma frequency is 2.69 eV along b, 2.68 along c and 2.54 along a, with a root mean square of 2.63. On their own k-mesh, these sums have 1.05 states per eV and atom at the Fermi level.", "The resistivity times λ is 17.4 × 10⁻¹⁶ Ω m² along b, 18.4 along c and 18.6 along a, with a harmonic mean of 18.1."]}, "run_times": {"this_property": ["r²SCAN single point with band energies, 11 runs (16 atoms, 144 k-points): from 14 s (bands at 60 k-points) to 51 s (bands at 726 k-points) on 16 vCPUs (AMD EPYC), summing to 6.3 min.", "BoltzTraP2, band interpolation and Boltzmann transport, 5 runs (16 atoms): from 3 s (16 bands, 60 irreducible k-points) to 26 s (17 bands, 2,177 irreducible k-points) on 4 vCPUs (Intel Xeon), summing to 43 s.", "Together these used 1.7 vCPU-hours."]}}